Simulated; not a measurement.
{"formula": "K2EuSi4O10", "space_group": "P-1", "property": "orbital make-up of the electronic states", "method": {"name": "r²SCAN, with Löwdin's projections of the states", "program": "our DFT code", "known_error": "In our tests on 61 crystals, our DFT code and VASP agreed within 0.05 eV on a centre and 1 point on a share nine times in ten, but another choice of orbitals often changes a share by 10 to 60% of itself, and typically moves a centre by 0.1 eV, or by 0.3 for an early metal's d and 0.7 for a metal's p."}, "notes": ["Our DFT code projects the states on free atoms' orbitals, made orthogonal by Löwdin's method, and our own script averages over energy, so counts and shares are approximate.", "A shell's centre is the mean energy of the middle 80% of its filled states, over all its element's atoms, and its marks are the means around their 10% and 90% points. Its count includes its share of the bonds, so a formally empty shell has one too.", "Energies are from the valence-band top, and states are counted down to −12 eV, or −17 for K 3p. A shell may have gaps between its marks, so its centre is a mean and needn't be a level. Weight in a distant band can pull a mark far out, and the centre too.", "The shares of the highest filled and the lowest empty state are means over any states that are degenerate with them. Those within 0.3 eV can differ, since a flatter band nearby can outweigh that state.", "The d shell of Eu is wide enough to take in part of the neighbours' states, so its weight in the filled states can be too high.", "These states are calculated without spin–orbit coupling, which would split Eu 4f.", "The remaining notes are on the crystal's structure and ground state.", "r²SCAN can make the volume of a compound of divalent Eu 5% too small.", "r²SCAN puts europium's filled 4f states too high, so the real gap may be much wider than r²SCAN's.", "r²SCAN can choose the wrong magnetic order, or give one to a crystal that really has none."], "caution": "Some of these results are doubtful; see the notes after them.", "structure": {"cell": {"a": 7.097, "b": 8.611, "c": 10.418, "alpha": 104.72, "beta": 99.82, "gamma": 114.15}, "sites": [["K", "2i", 0.1543, 0.3269, 0.0037], ["K", "2i", 0.1988, 0.6761, 0.4273], ["Eu", "2i", 0.2665, 0.2164, 0.5985], ["Si", "2i", 0.1245, 0.8804, 0.7404], ["Si", "2i", 0.2828, 0.6241, 0.8179], ["Si", "2i", 0.3132, 0.1466, 0.2486], ["Si", "2i", 0.4007, 0.8184, 0.1394], ["O", "2i", 0.0716, 0.1324, 0.192], ["O", "2i", 0.0848, 0.9051, 0.5934], ["O", "2i", 0.1441, 0.6927, 0.723], ["O", "2i", 0.1787, 0.4097, 0.7536], ["O", "2i", 0.265, 0.686, 0.9755], ["O", "2i", 0.2763, 0.9393, 0.177], ["O", "2i", 0.3502, 0.0498, 0.8556], ["O", "2i", 0.4146, 0.2283, 0.4124], ["O", "2i", 0.3952, 0.6993, 0.2332], ["O", "2i", 0.4606, 0.2717, 0.1715]], "relaxed_in": "r²SCAN", "starting_structure": "a guess, made by putting other elements into another crystal's structure, and relaxing or resizing it with learned potentials"}, "values": {"filled_shells": {"K 3p": {"electrons_per_atom": 6.0, "centre_eV": -16.1, "lower_mark_eV": -16.4, "upper_mark_eV": -15.8}, "Eu 5d": {"electrons_per_atom": 0.8, "centre_eV": -6.6, "lower_mark_eV": -8.6, "upper_mark_eV": -5.0}, "Eu 4f": {"electrons_per_atom": 6.9, "centre_eV": -0.16, "lower_mark_eV": -0.3, "upper_mark_eV": 0.0}, "Si 3p": {"electrons_per_atom": 0.8, "centre_eV": -9.05, "lower_mark_eV": -11.2, "upper_mark_eV": -6.3}, "O 2p": {"electrons_per_atom": 4.8, "centre_eV": -7.12, "lower_mark_eV": -10.0, "upper_mark_eV": -5.3}}, "shares_within_0.3_eV_of_the_valence_band_top_percent": {"Eu 4f": 97, "O 2p": 1, "the rest": 1}, "shares_within_0.3_eV_of_the_conduction_band_bottom_percent": {"Eu 4f": 17, "O 2p": 3, "Eu 5d": 2, "Si 3p": 1, "the rest": 78}, "shares_of_the_highest_filled_state_percent": {"Eu 4f": 97, "O 2p": 2, "the rest": 1}, "shares_of_the_lowest_empty_state_percent": {"Eu 4f": 33, "Eu 5d": 1, "O 2p": 1, "the rest": 65}}, "ground_state": {"method": "r²SCAN", "program": "our DFT code", "energy_above_hull_meV_per_atom": 0, "magnetic_order": "antiferromagnetic", "kind_of_order_is_decided_in_this_method": false}, "notes_on_the_results": {"notes": ["What a shell has below the lowest energy that is counted, as in the 2s bands of N, O and F, is left out, so its count can be short. That limit may run through a band here, so the marks and centres of Si 3p and O 2p may depend on it.", "The highest energy at which K 3p holds most of the states is −15.75 eV, and the next band begins 1.80 eV above that.", "The rest of the states lies in shells that aren't named, such as most elements' outer s, or in no orbital, as between the atoms. At the conduction-band bottom it is so large that the named shells are a poor description. Most metals' empty p shells aren't projected on, so their neighbours' counts and shares take in part of that weight.", "The remaining notes are on the crystal's structure and ground state.", "The magnetic order is undecided, since the lowest states are too close to rank with confidence."]}, "run_times": {"this_property": ["Our DFT code, r²SCAN single point with density of states (68 atoms, 36 k-points, 210-point k-mesh for the density of states, spin-polarised): 14 min on 16 vCPUs (Intel Xeon)."]}}